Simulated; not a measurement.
{"subject": "Segregation of B to the Σ7 (0001) twist boundary of Ru (hcp)", "series": ["Guests at the Σ7 (0001) twist boundary of Ru (hcp), in which the guest changes", "B at the grain boundaries of Ru (hcp), in which the boundary changes", "B at the Σ7 (0001) twist boundary of hcp metals, in which the host changes"], "method": "Plane-wave PAW r²SCAN, at a cutoff of 450 eV, with no spin–orbit coupling, zero-point energy or entropy. The periodic cell has 252 sites and one guest for every 1.33 nm² of the boundary, 12.4 Å from its images. Its size is fixed, and its second boundary, whose atoms are held, is 12.9 Å away. The learned potential PET-MAD proposed forms at the boundary from 55 starts. r²SCAN relaxed 6 of those forms, mostly the likeliest to be lowest. The perfect crystal, in a cell of 96 sites, was searched likewise. The starts had the guest both on sites and in holes, and an atom that it replaces goes to the perfect crystal. A guest beside a vacancy wasn't tried, and a large one may lie lower there. Relaxations ran to 0.015 eV/Å, looser than the program's default, on 4 k-points with a Gaussian smearing of 0.25 eV. Each energy is a single point on 20 k-points, at a smearing of 0.15 eV, with a search for lower electronic states, extrapolated to no smearing. In those the program solves a few k-points and interpolates to the rest, which isn't its default, and the search's trials take a coarser mesh. The other cells' meshes are about as dense. The other methods are such single points on r²SCAN's lowest structures, scaled to their own volume of Ru: PBEsol (360 eV, lengths × 0.9954) and RPBE (360 eV, lengths × 1.0116). Neighbours are an element's atoms up to 1.25 times as far as its nearest. A segregation energy is a form's energy less that of the guest's lowest form in the perfect crystal, so a negative one means that the boundary binds it. Whether the guest would dissolve or precipitate isn't tested.", "known_errors": "In our tests on 14 cases in metals, twice the area moved the lowest segregation energy by 0.04 eV on average (6% of the mean size, and at most 0.20 eV), and the change in the work of separation by 0.05 eV on average (5% of the mean size, and at most 0.39 eV). Harder searches on other potentials found a form over 0.05 eV lower, in the bulk or at the boundary, in none of 40 random cases, and on the faces in 1 of 40.", "lab_check": "This sort missed its lab check, of segregation energies in metals. Differences between guests' enthalpies in one metal were off by 0.43 eV, or 139% of their measured size. The median of three of our higher-energy boundaries stood for a polycrystal. Ours is the lowest site's energy at 0 K, while a measurement is made hot, and averages over many sites.", "clean_boundary": {"method": "r²SCAN", "crystal": "hcp", "sigma": 7, "disorientation_deg": 21.79, "energy_J_m2": 1.159, "excess_volume_A": 0.14, "work_of_separation_J_m2": 4.52, "roomiest_hole_radius_A": 1.98, "roomiest_hole_radius_in_the_bulk_A": 1.89, "repeat_in_coincidence_cells": 1, "found_by": "A search of 5,149 trials on interatomic potentials, ranked by the learned PET-MAD, varied the grains' slide, the boundary's number of atoms and its repeat, at the crystal's composition. r²SCAN relaxed the lowest candidates, and this is the lowest of those that ended soundly, or the simplest that ties with it. Another form lies within 3% of its energy."}, "in_the_perfect_crystal": [{"form": "interstitial", "r²SCAN": {"nearest_site_of_the_clean_cell_A": 1.89, "guest_to_neighbours_A": {"Ru": [2.02, 2.02, 2.02, 2.02, 2.02, 2.02]}, "guest_Voronoi_volume_A3": 8.2, "largest_move_of_the_host_A": 0.13, "guest_Bader_charge_e": -0.12}}, {"form": "in place of Ru", "r²SCAN": {"site_without_the_guest": {"neighbours": "12 Ru at a mean 2.67 Å", "Voronoi_volume_A3": 13.5}, "guest_off_that_site_A": 0.63, "guest_to_neighbours_A": {"Ru": [2.19, 2.19, 2.45, 2.46, 2.48, 2.48]}, "guest_Voronoi_volume_A3": 12.8, "largest_move_of_the_host_A": 0.06, "guest_Bader_charge_e": -0.16, "above_the_lowest_eV": 1.07}}], "at_the_boundary": [{"form": "interstitial, on the plane", "such_places_per_nm2": 6.77, "r²SCAN": {"nearest_site_of_the_clean_cell_A": 1.71, "guest_to_neighbours_A": {"Ru": [2.0, 2.0, 2.1, 2.1, 2.14, 2.15]}, "guest_Voronoi_volume_A3": 9.4, "largest_move_of_the_host_A": 0.3, "guest_Bader_charge_e": -0.06, "segregation_energy_eV": -1.34}}, {"form": "interstitial, on the plane", "such_places_per_nm2": 13.54, "r²SCAN": {"nearest_site_of_the_clean_cell_A": 1.7, "guest_to_neighbours_A": {"Ru": [1.96, 1.98, 2.05, 2.09, 2.13, 2.28]}, "guest_Voronoi_volume_A3": 9.1, "largest_move_of_the_host_A": 0.28, "guest_Bader_charge_e": -0.06, "segregation_energy_eV": -0.86}}, {"form": "interstitial, on the plane", "such_places_per_nm2": 2.26, "r²SCAN": {"nearest_site_of_the_clean_cell_A": 1.98, "guest_to_neighbours_A": {"Ru": [2.07, 2.07, 2.07, 2.07, 2.07, 2.07]}, "guest_Voronoi_volume_A3": 9.3, "largest_move_of_the_host_A": 0.1, "guest_Bader_charge_e": -0.11, "segregation_energy_eV": -0.83}}, {"form": "interstitial, 2.0 Å from the plane", "such_places_per_nm2": 4.51, "r²SCAN": {"nearest_site_of_the_clean_cell_A": 1.8, "guest_to_neighbours_A": {"Ru": [2.0, 2.0, 2.0, 2.07, 2.07, 2.07]}, "guest_Voronoi_volume_A3": 8.5, "largest_move_of_the_host_A": 0.22, "guest_Bader_charge_e": -0.09, "segregation_energy_eV": -0.49}}, {"form": "in place of Ru, 1.2 Å from the plane (the roomiest site)", "such_places_per_nm2": 13.54, "r²SCAN": {"site_without_the_guest": {"neighbours": "10 Ru at a mean 2.65 Å", "Voronoi_volume_A3": 14.1}, "guest_off_that_site_A": 0.55, "guest_to_neighbours_A": {"Ru": [2.1, 2.21, 2.22, 2.43, 2.47, 2.48]}, "guest_Voronoi_volume_A3": 11.8, "largest_move_of_the_host_A": 0.69, "guest_Bader_charge_e": -0.11, "segregation_energy_eV": -0.21}}], "lowest_form": {"segregation_energy_eV": {"r²SCAN": -1.34, "PBEsol": -1.35, "RPBE": -1.22}, "agreement": "The methods agree on the sign. In r²SCAN, PBEsol and RPBE the boundary binds the guest. They span 0.13 eV, or 10% of the largest."}, "cohesion": {"method": "The cell is parted at the weakest cut that was found for the clean boundary (others may be as weak) by 13 Å of vacuum, with a dipole correction, and relaxed. The change in the work of separation is the guest's energy on the faces less that in its lowest form at the boundary (Rice and Wang's measure), so a positive one strengthens it and a negative one embrittles it. This is ideal brittle parting, with no plasticity, and it matters only as far as the guest gathers there. r²SCAN relaxed 2 of the potential's forms on the faces.", "lab_check": "This sort passed its lab check, of the sign of a guest's effect on cohesion in metals. Most of those measurements are loose, and the size of the change is unchecked.", "with_the_guest_in_its_lowest_form_on_or_just_under_either_face": {"form": "added, 1.2 Å beyond the outermost plane of a face", "r²SCAN": {"guest_to_neighbours_A": {"Ru": [2.01, 2.01, 2.01]}, "largest_move_of_the_host_A": 0.13, "guest_Bader_charge_e": 0.02, "change_in_work_function_eV": 0.11, "segregation_energy_eV": -1.16}, "change_in_work_of_separation_eV_per_guest": {"r²SCAN": 0.18, "PBEsol": 0.25, "RPBE": 0.29}, "at_this_coverage": {"r²SCAN": {"J_m2": 0.02, "percent_of_the_clean_work": 0.5}}, "agreement": "The methods agree on the sign. In r²SCAN, PBEsol and RPBE it raises the work of separation of the boundary. They span 0.11 eV, or 38% of the largest."}, "with_the_guest_left_where_that_cut_finds_it": "the same form"}, "structure": {"about": "The lowest form at the boundary, relaxed in r²SCAN, in Å, from the guest outwards. The boundary is normal to z.", "cell": [[12.392, 0.0, 0.0], [-6.196, 10.732, 0.0], [0.0, 0.0, 25.844]], "atoms": "B 0.00 0.00 0.00; Ru -1.15 -0.95 1.34; Ru 0.24 1.47 -1.34; Ru 1.13 -1.27 -1.23; Ru 1.66 -0.35 1.23; Ru -0.18 1.76 1.21; Ru -1.62 -0.72 -1.21; Ru 2.89 0.80 -1.12; Ru 0.75 -2.91 1.12; Ru 0.14 0.19 3.29; Ru -0.10 -0.22 -3.29; Ru -2.88 1.14 1.19; Ru -2.44 1.92 -1.19; Ru 2.51 2.24 1.16; Ru -0.69 -3.29 -1.16; Ru 1.99 3.40 -1.15; Ru -1.95 -3.43 1.15; Ru -3.71 -1.33 1.17; Ru -0.71 3.88 -1.17; Ru 1.72 1.85 -3.32; Ru -0.74 -2.42 3.32; Ru -2.55 -0.32 3.32; Ru -1.00 2.37 -3.32; Ru 2.56 -0.72 -3.28; Ru 1.90 -1.87 3.28; Ru 3.77 -1.67 -1.18; Ru -1.66 2.24 3.26; Ru 3.33 -2.44 1.18; Ru -2.77 0.32 -3.26; Ru -1.94 3.74 1.14; Ru -4.21 -0.19 -1.14; Ru 1.03 2.75 3.26; Ru -1.87 -2.26 -3.26; Ru 4.24 0.16 1.15; Ru 1.97 -3.76 -1.15; Ru 2.80 0.71 3.31; Ru 0.78 -2.78 -3.32; Ru 0.74 4.27 1.09; Ru -3.33 -2.77 -1.09; Ru -3.40 -2.87 3.31; Ru 0.79 4.38 -3.31; Ru -1.04 -0.83 5.41; Ru 0.19 1.31 -5.41; Ru 4.32 1.31 -3.27; Ru 1.03 -4.41 3.26; Ru -5.45 0.70 1.10; Ru -3.34 4.37 -1.10; Ru 5.50 0.30 -1.16; Ru 2.49 -4.91 1.16; Ru 1.62 -0.31 5.40; Ru 1.08 -1.25 -5.40; Ru -4.30 1.74 3.26; Ru -3.66 2.85 -3.26; Ru -0.16 1.74 5.40; Ru -1.59 -0.74 -5.40; Ru 3.43 -3.26 -3.27; Ru 4.54 -1.34 3.27; Ru -4.59 3.27 1.16; Ru -5.14 2.34 -1.16; Ru -0.75 4.77 3.26; Ru -4.51 -1.74 -3.26; Ru 3.32 4.71 1.17; Ru -2.42 -5.23 -1.17; Ru 3.68 3.24 3.26; Ru -0.96 -4.81 -3.26; Ru 3.43 3.90 -3.27; Ru -1.66 -4.93 3.27; Ru 2.85 0.79 -5.40; Ru 0.74 -2.87 5.40; Ru -5.18 -0.82 3.26; Ru -1.88 4.90 -3.26; Ru -2.81 1.23 5.41; Ru -2.47 1.82 -5.42; Ru 5.23 -1.24 -3.26; Ru 3.69 -3.92 3.25; Ru 2.50 2.25 5.39; Ru -0.70 -3.29 -5.39; Ru 4.55 -4.28 -1.19; Ru 5.99 -1.81 1.19; Ru -3.40 4.28 3.30; Ru -5.41 0.80 -3.30; Ru 5.45 1.20 3.27; Ru 1.68 -5.32 -3.27; Ru 1.90 5.30 3.25; Ru -3.65 -4.30 -3.25; Ru 1.96 3.36 -5.40; Ru -1.93 -3.38 5.40; Ru -3.71 -1.34 5.40; Ru -0.70 3.88 -5.40; Ru 3.74 -1.75 -5.40; Ru 3.39 -2.36 5.40; Ru -1.92 3.78 5.39; Ru -4.24 -0.23 -5.39; Ru 4.27 0.20 5.39; Ru 1.96 -3.80 -5.39; Ru 0.73 4.29 5.36; Ru -3.35 -2.78 -5.37; Ru 6.45 -2.30 -1.19; Ru 5.22 -4.44 1.18; Ru 0.16 0.22 7.54; Ru -0.12 -0.25 -7.54; Ru -5.46 0.72 5.37; Ru -3.36 4.37 -5.37; Ru 5.50 0.29 -5.38; Ru 2.50 -4.91 5.38; Ru -7.18 2.72 1.19; Ru -5.95 4.86 -1.19; Ru -4.58 3.27 5.39; Ru -5.13 2.33 -5.39; Ru -6.05 3.78 3.26; Ru -6.31 3.35 -3.26; Ru 6.09 -3.81 -3.25; Ru 6.34 -3.37 3.25; Ru -0.73 -2.34 7.55; Ru 1.66 1.81 -7.55; Ru -2.51 -0.30 7.54; Ru -0.99 2.32 -7.54; Ru 3.38 4.79 5.40; Ru -2.46 -5.33 -5.40; Ru 1.92 -1.83 7.55; Ru 2.54 -0.75 -7.55; Ru -1.62 2.26 7.54; Ru -2.77 0.27 -7.54; Ru 2.81 0.73 7.56; Ru 0.77 -2.80 -7.56; Ru 1.04 2.78 7.54; Ru -1.89 -2.29 -7.55; Ru 4.61 -4.31 -5.40; Ru 6.04 -1.84 5.40; Ru -6.39 5.35 1.19; Ru -7.83 2.86 -1.19; Ru 6.39 -2.28 -5.40; Ru 5.17 -4.40 5.39; Ru 0.77 4.36 -7.57; Ru -3.39 -2.85 7.57; Ru 7.25 -4.82 -1.17; Ru 1.04 -4.38 7.55; Ru 4.31 1.29 -7.55; Ru 7.81 -3.88 1.17; Ru -4.28 1.75 7.55; Ru -3.66 2.83 -7.55; Ru 4.57 -1.32 7.54; Ru 3.42 -3.30 -7.54; Ru -0.73 4.81 7.54; Ru -4.54 -1.77 -7.55; Ru 3.70 3.28 7.54; Ru -0.99 -4.84 -7.54; Ru 3.43 3.86 -7.54; Ru -1.63 -4.90 7.54; Ru -5.16 -0.80 7.55; Ru -1.89 4.87 -7.55; Ru 5.20 -1.26 -7.54; Ru 3.70 -3.88 7.54; Ru -3.39 4.31 7.56; Ru -5.43 0.78 -7.56; Ru 5.46 1.24 7.55; Ru 1.66 -5.35 -7.55; Ru -7.23 2.76 5.40; Ru 1.92 5.33 7.54; Ru -6.01 4.88 -5.40; Ru -3.66 -4.33 -7.55; Ru -1.00 -0.79 9.67; Ru 0.18 1.26 -9.67; Ru 1.64 -0.28 9.67; Ru 1.06 -1.28 -9.67; Ru -0.15 1.78 9.67; Ru -1.62 -0.77 -9.67; Ru -6.35 5.31 5.40; Ru -7.78 2.84 -5.40; Ru 2.83 0.77 -9.63; Ru 0.75 -2.84 9.63; Ru -2.80 1.24 9.67; Ru -2.47 1.81 -9.67; Ru 2.51 2.27 9.67; Ru -0.71 -3.31 -9.67; Ru 7.27 -4.82 -5.39; Ru 7.81 -3.89 5.39; Ru -6.04 3.80 7.53; Ru -6.31 3.33 -7.53; Ru 1.93 3.32 -9.67; Ru -1.91 -3.34 9.67; Ru 6.35 -3.35 7.53; Ru 6.08 -3.82 -7.53; Ru -3.69 -1.31 9.67; Ru -0.71 3.84 -9.67; Ru 3.39 -2.34 9.67; Ru 3.72 -1.77 -9.67; Ru -1.91 3.82 9.67; Ru -4.26 -0.26 -9.67; Ru 0.75 4.32 9.63; Ru 4.29 0.24 9.67; Ru -3.37 -2.81 -9.63; Ru 1.93 -3.83 -9.67; Ru -3.37 4.35 -9.63; Ru -5.45 0.74 9.63; Ru 5.49 0.27 -9.67; Ru 2.51 -4.89 9.67; Ru -4.55 3.29 9.67; Ru -5.13 2.30 -9.67; Ru 3.39 4.81 9.67; Ru -2.47 -5.35 -9.67; Ru 6.05 -1.80 9.67; Ru 4.58 -4.34 -9.67; Ru 0.21 0.30 11.74; Ru -0.15 -0.33 -11.74; Ru 5.19 -4.37 9.67; Ru 6.38 -2.32 -9.67; Ru -2.47 -0.33 11.74; Ru -0.94 2.30 -11.74; Ru -0.71 -2.30 11.77; Ru 1.63 1.76 -11.77; Ru 1.94 -1.82 11.77; Ru 2.54 -0.78 -11.77; Ru -1.67 2.30 11.74; Ru -2.83 0.30 -11.74; Ru 1.03 2.80 11.77; Ru -1.91 -2.30 -11.77; Ru 2.82 0.76 11.83; Ru 0.76 -2.82 -11.83; Ru -7.20 2.78 9.67; Ru -6.01 4.84 -9.67; Ru 1.03 -4.35 11.77; Ru 4.29 1.28 -11.77; Ru -3.37 -2.82 11.83; Ru 0.76 4.33 -11.83; Ru -4.25 1.76 11.77; Ru -3.65 2.80 -11.77; Ru 4.52 -1.27 11.74; Ru 3.36 -3.28 -11.74; Ru 3.73 3.24 11.74; Ru -0.94 -4.85 -11.74; Ru -6.34 5.36 9.67; Ru -7.81 2.81 -9.67; Ru -0.71 4.86 11.77; Ru -4.56 -1.82 -11.77; Ru 3.36 3.87 -11.74; Ru -1.67 -4.85 11.74; Ru -5.16 -0.78 11.77; Ru -1.91 4.86 -11.77; Ru 3.73 -3.91 11.74; Ru 5.25 -1.27 -11.74; Ru 7.26 -4.86 -9.67; Ru 7.84 -3.86 9.67; Ru -3.37 4.33 11.83; Ru -5.44 0.76 -11.83; Ru 1.94 5.34 11.77; Ru -3.65 -4.35 -11.77; Ru -6.91 1.28 11.77; Ru -4.56 5.34 -11.77; Ru -5.98 3.87 11.74; Ru -6.35 3.24 -11.74; Ru 6.41 -3.28 11.74; Ru 6.04 -3.91 -11.74"}, "run_times": ["relaxations with the learned potential PET-MAD, which propose the guest's sites, 4 runs (96 to 252 atoms): 93 to 480 s each on 16 vCPUs (AMD EPYC).", "r²SCAN relaxation, 3 runs (96 to 97 atoms): 79 to 144 s each on 8 vCPUs (AMD EPYC).", "r²SCAN single point, with a search for lower electronic states, in the DFT code, 3 runs (96 to 97 atoms): 659 to 976 s each on 8 vCPUs (AMD EPYC).", "PBEsol stresses of the perfect crystal, for its lattice, in the DFT code (2 atoms): 13 s on 16 vCPUs (AMD EPYC).", "PBEsol single point, with a search for lower electronic states, in the DFT code, 2 runs (96 to 97 atoms): 295 to 452 s each on 8 vCPUs (AMD EPYC).", "RPBE stresses of the perfect crystal, for its lattice, in the DFT code (2 atoms): 13 s on 16 vCPUs (AMD EPYC).", "RPBE single point, with a search for lower electronic states, in the DFT code, 2 runs (96 to 97 atoms): 255 to 383 s each on 8 vCPUs (AMD EPYC).", "r²SCAN relaxation, 9 runs (252 to 253 atoms): 509 to 1,404 s each on 16 vCPUs (AMD EPYC, Intel Xeon).", "r²SCAN single point, with a search for lower electronic states, in the DFT code, 6 runs (252 to 253 atoms): 1,792 to 2,645 s each on 32 vCPUs (AMD EPYC, AMD EPYC 9755, Intel Xeon).", "PBEsol single point, with a search for lower electronic states, in the DFT code (253 atoms): 955 s on 32 vCPUs (Intel Xeon).", "PBEsol single point, with a search for lower electronic states, in the DFT code, 2 runs (252 atoms): 43 to 59 s each on one H200.", "RPBE single point, with a search for lower electronic states, in the DFT code (253 atoms): 786 s on 32 vCPUs (AMD EPYC).", "RPBE single point, with a search for lower electronic states, in the DFT code, 2 runs (252 atoms): 46 to 59 s each on one H200.", "r²SCAN relaxation (252 atoms): 26 s on one H200.", "r²SCAN relaxation, 3 runs (252 to 253 atoms): 489 to 977 s each on 32 vCPUs (AMD EPYC, AMD EPYC 9755, Intel Xeon).", "r²SCAN single point, with a search for lower electronic states, in the DFT code (252 atoms): 132 s on one H200.", "r²SCAN single point, with a search for lower electronic states, in the DFT code (253 atoms): 142 s on one H100.", "PBEsol single point, with a search for lower electronic states, in the DFT code (253 atoms): 57 s on one H100.", "RPBE single point, with a search for lower electronic states, in the DFT code (253 atoms): 60 s on one H100."]}